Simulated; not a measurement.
{"film": "amorphous In–La oxide (In:La = 5:1)", "defect": "one H in an oxygen vacancy", "series": "Single H atoms in oxygen vacancies in amorphous In–La oxide (In:La = 5:1), from site to site", "method": "Plane-wave PAW DFT in our DFT code, at the one k-point (¼, ¼, ¼) and at the film's own fixed lattice. r²SCAN found the structures, with the middle of a smooth cutoff at 330 eV in the searches and then at 540 eV. HSE06, DD-PBE0 and HISS are single points at those structures, at 510 eV. DD-PBE0 has 1/ε∞ = 0.245 of exact exchange, by the film's calculated ε∞, and HISS is a double range-separated hybrid. An even number of electrons was relaxed without spin, and then tested for a lower magnetic state in r²SCAN, but in the hybrids only at saddles with a narrow gap. \"HSE06, relaxed\" is no single point, but has each structure converged again in HSE06. At each charge DFT relaxed starting structures about the site, and for a full shell that stayed there a learned potential proposed more. The lowest form at the site was taken, which needn't be the lowest in the cell. Where hops were searched, it then settled, step by step, into any lower minimum that it reaches with its electrons kept, either over less than 0.2 eV or, if that minimum is no hop away, by a way no higher than its lowest hop. Values are for the settled form unless they say otherwise. Only forms with the H on metal were searched, and a hydroxyl beside trapped electrons may lie lower, as one did by 1.1 eV in r²SCAN in a cell of amorphous SnO₂. Further electrons count as the defect's if a metal within 4.2 Å of the H has a good share of them, so their trap may be a new bond beside it. Some starts at −1 moved metals, an O or the H by 1 to 3 Å to make room for one, and how fast such a form arises is unknown. The learned potential followed up only the first round of those starts, and only where that gave a new or lower form. A hop moves an O or H by over 1.5 Å to another site, or changes what an H is bonded to. It keeps any trapped electrons at every minimum and saddle on its way, and in r²SCAN has a barrier back of at least 0.15 eV. Its barrier is r²SCAN's highest saddle over the start, with no zero-point energy or correction for images. Where it has several, those within 0.1 eV of that one were tested too, and some lower ones, as where its prefactor is large. Its rate adds the waiting time over any of them that lengthens the wait by a quarter or more in some method. An untested one may still be the slowest. A rate is along that one way, and counts no time in any minimum but the start. A hop's end may fall further. A single hop may be undone, so these aren't the activation energies of diffusion. Climbing-image nudged elastic bands (NEBs) ran towards the likeliest neighbouring minima. A saddle was sought at each hump, and any that converged was relaxed down both sides, until saddles, or NEBs with no hump, joined the two ends, or a few rounds had run. The lowest hops found are given, with each sort of end in turn. Rates are from harmonic transition-state theory with quantum modes and no thermal expansion, times Skodje and Truhlar's tunnelling factor for a parabolic barrier. A prefactor is one saddle's rate divided by exp(−barrier/kT), so it includes the zero-point energy, which the barrier leaves out. Every method's rate has r²SCAN's prefactor, in which any other mode within 15 cm⁻¹ of zero counts as 15. The modes are the whole cell's, at the lower cutoff. Structures and charges are r²SCAN's. A metal counts as bonded to O and to H within 2.65 and 2.45 Å for In and 3.2 and 2.9 Å for La. A bond to O is broken or made if it passes that by 0.15 Å on both sides. Coordinates are in Å from the O, the vacant site, the H or the middle of two H.", "film's_making": "The film is modelled by 6 cubic and periodic cells of 150 atoms, with no surface and no hydrogen of their own. They're fully oxidised (In at +3, La at +3), so no cation dopes them, and they have no carriers. A learned potential cooled each from a melt, at 30 K/ps from 1,900 to 700 K, at no pressure. Its cations began mixed at random, and cells so small can't show whether they would separate. r²SCAN relaxed the cells to zero pressure, though a cube keeps a shear stress, mostly of 1 to 2 GPa, and aged them: it put a vacancy (neutral, and +2) or a proton at each O, or a hydride beside each metal atom, relaxed, undid that and relaxed again, and kept forms that were over 0.04 eV lower with no O–O or metal–metal bond. A wider search can still find lower ones. A sputtered or ALD film isn't made so, and its structure may differ.", "known_errors": "A random sample of defects was repeated, across some tens of amorphous oxides of In or Sn with various other cations. At the same structures, 55 r²SCAN barriers differed in VASP by 0.04 eV (root mean square; 5% of their mean). Against the RPA at the same structures, 227 barriers differed by 14% of their mean in r²SCAN, 8% in HSE06, 7% in DD-PBE0 and 18% in HISS (root mean squares). On average r²SCAN's were 7% lower, and HISS's 7% higher. The following tests are of the same methods in amorphous In–Ga–Zn oxides, and not in this film. At 34 sites r²SCAN's search was repeated with twice the effort and another seed. Of their 50 lowest barriers, 37 stayed within 0.05 eV. The rest moved by a median of 24%, and three several-fold, mostly as the defect began in another form. At the full cutoff and with opposite finite differences, 12 hops' r²SCAN prefactors moved by 0.08 of a decade (root mean square; 20%), but the harmonic approximation itself wasn't tested. Converged again in cells eight times as large, in r²SCAN at the lower cutoff, 61 barriers moved by 0.10 eV (root mean square; 12% of their mean), and most where the defect rearranges the film widely. Nine more had saddles whose filled level lay over r²SCAN's conduction edge or within 0.3 eV of it, and at least four of those ionised. Even with their electrons kept at the defect, the nine fell by 25% on average (17% in HSE06 at those structures), and two by over 75%.", "lab_check": "Nothing that this method gives for defects in this film has been checked against measurements. Against six measured amorphous oxides with Sn or Mg, HSE06's gaps were on average 31% too narrow, and HISS's and DD-PBE0's 12 and 15% off (root mean squares). What follows is of the same method in oxides of In, Ga and Zn alone. We found no measured barrier or rate that is known to be this defect's, so these values are unchecked. Models of films' anneals and transistors' drift that were built on like calculations have missed their tests against measurements.", "cell": {"atoms": "In50 La10 O90", "side_Å": 12.82, "film's_density_g/cm³": 6.82}, "site": "cell 4, site 93 (In3La), an O that was chosen at random, apart from its cell's others", "charges": [{"charge": "+1", "start": {"vacant_O_site_in_the_perfect_film": {"its_metals_(and_how_many_O_each_has)": "In at 2.12 Å (6 O), In at 2.20 Å (5 O), In at 2.30 Å (6 O), La at 2.52 Å (9 O)", "Bader_charge_e": -1.33, "electron's_potential_energy_over_the_mean_at_O_eV": 0.18}, "hydrogen_is": "H on metal", "hydrogen": [{"nearest_O_Å": 2.805, "its_metals": "In at 1.92 Å (5 O), In at 2.39 Å (4 O), La at 2.76 Å (8 O)", "Bader_charge_e": -0.53}]}, "search": "36 relaxations at neighbouring places, 26 NEBs and 34 saddles", "ionising": "It can give electrons to the conduction band, as it becomes a hydroxyl. In r²SCAN the lowest such way found has its top 1.39 eV over the start. That is only an upper bound, and has no rate, since the band lies well over its true edge at this k-point.", "hops": [{"hop": "from H on metal to a hydroxyl", "saddles_on_the_way": 1, "H_moves_Å": [1.37], "film's_change": {"furthest_move": "O by 1.03 Å", "move_over_0.5_Å": "4 O and 2 In", "bonds_broken": "1 In–O", "bonds_made": "2 In–O"}, "saddle": {"its_unstable_mode_moves_most": "H", "hydrogen": [{"nearest_O_Å": 1.43, "next_O_Å": 2.53, "between_those_O_Å": 2.64, "nearest_O's_metals": "In at 2.08 Å (5 O), In at 2.15 Å (6 O), In at 2.23 Å (6 O)", "its_metals": "In at 1.90 Å (4 O)", "Bader_charge_e": -0.01}], "atoms_within_3.5_Å_of_the_moving_H_xyz": "H 0.00 0.00 0.00; O -0.94 -1.08 -0.06; In 1.34 0.63 -1.20; O 0.05 -0.60 -2.46; In -1.77 -0.63 1.80; In -2.06 -0.51 -1.81; O -1.88 1.50 1.65; In 0.00 -2.62 -1.36; O 2.15 -1.96 -0.67; O -2.18 1.54 -1.34; O -0.34 -0.33 3.21; La -0.93 3.20 0.02; O 1.12 2.73 -1.74; O 3.26 1.07 -0.35", "imaginary_wavenumber_cm⁻¹": 1241}, "end": {"hydrogen_is": "a hydroxyl", "hydrogen": [{"nearest_O_Å": 0.986, "next_O_Å": 2.42, "between_those_O_Å": 2.66, "nearest_O's_metals": "In at 2.14 Å (5 O), In at 2.23 Å (6 O), In at 2.35 Å (6 O)", "Bader_charge_e": 0.5}], "trapped_electrons": {"of_the_highest_filled_level": "In with 4 O has 16% (and gains 0.62 e), In with 5 O has 4% (and gains 0.13 e)", "closest_of_those_metals": "In–In at 3.21 Å, against 3.18 in the perfect film"}}, "end_over_the_start_eV": {"r²SCAN": 0.76, "HSE06": 0.78, "DD-PBE0": 0.82, "HISS": 1.11, "HSE06, relaxed": 0.68}, "barrier_eV": {"r²SCAN": 1.36, "HSE06": 1.39, "DD-PBE0": 1.41, "HISS": 1.57, "HSE06, relaxed": 1.37}, "barrier's_range_across_methods": {"eV": 0.21, "percent_of_their_mean": 15}, "zero-point_change_eV": -0.04, "rates": {"100 °C": {"prefactor_THz": 360.0, "log10_of_the_rate_per_second": {"r²SCAN": -3.9, "HSE06": -4.3, "DD-PBE0": -4.4, "HISS": -6.7, "HSE06, relaxed": -3.9}, "range_in_decades": 2.8, "H's_rate_over_D's": 2.9}, "250 °C": {"prefactor_THz": 160.0, "log10_of_the_rate_per_second": {"r²SCAN": 1.1, "HSE06": 0.8, "DD-PBE0": 0.7, "HISS": -0.9, "HSE06, relaxed": 1.0}, "range_in_decades": 2.0, "H's_rate_over_D's": 1.9}, "400 °C": {"prefactor_THz": 130.0, "log10_of_the_rate_per_second": {"r²SCAN": 3.9, "HSE06": 3.7, "DD-PBE0": 3.6, "HISS": 2.3, "HSE06, relaxed": 3.9}, "range_in_decades": 1.6, "H's_rate_over_D's": 1.6}}, "notes": ["At the end, in r²SCAN and HSE06, the highest filled level lies over the conduction edge or within 0.3 eV of it, so in a larger cell the band may take its electrons."]}, {"hop": "from H on metal to a hydroxyl", "saddles_on_the_way": 1, "H_moves_Å": [1.72], "film's_change": {"furthest_move": "O by 0.64 Å", "move_over_0.5_Å": "1 O"}, "saddle": {"its_unstable_mode_moves_most": "H", "hydrogen": [{"nearest_O_Å": 1.395, "next_O_Å": 2.63, "between_those_O_Å": 2.63, "nearest_O's_metals": "In at 2.08 Å (6 O), In at 2.13 Å (5 O), In at 2.17 Å (5 O)", "its_metals": "In at 2.08 Å (4 O), In at 2.42 Å (5 O)", "Bader_charge_e": -0.08}], "atoms_within_3.5_Å_of_the_moving_H_xyz": "H 0.00 0.00 0.00; O 1.09 -0.25 0.83; In 0.15 0.44 -2.02; In 1.42 1.84 0.65; In -2.37 -0.72 0.56; O 2.09 0.99 -1.26; In 2.55 -1.03 -0.58; O 0.99 -2.05 -1.68; O -1.56 -0.39 2.39; In 0.59 -1.52 2.39; O -0.47 -2.88 1.17; O 0.23 2.20 2.33; O -2.48 -1.84 -1.15; O -3.09 1.28 0.83", "imaginary_wavenumber_cm⁻¹": 1351}, "end": {"hydrogen_is": "a hydroxyl", "hydrogen": [{"nearest_O_Å": 0.989, "next_O_Å": 2.68, "between_those_O_Å": 2.64, "nearest_O's_metals": "In at 2.11 Å (6 O), In at 2.22 Å (5 O), In at 2.25 Å (5 O)", "Bader_charge_e": 0.5}], "trapped_electrons": {"of_the_highest_filled_level": "In with 4 O has 21% (and gains 0.78 e), In with 4 O has 6% (and gains 0.22 e)", "closest_of_those_metals": "In–In at 3.67 Å, against 3.79 in the perfect film"}}, "end_over_the_start_eV": {"r²SCAN": 0.85, "HSE06": 0.8, "DD-PBE0": 0.81, "HISS": 1.08, "HSE06, relaxed": 0.67}, "barrier_eV": {"r²SCAN": 1.43, "HSE06": 1.51, "DD-PBE0": 1.51, "HISS": 1.82, "HSE06, relaxed": 1.49}, "barrier's_range_across_methods": {"eV": 0.39, "percent_of_their_mean": 25}, "zero-point_change_eV": -0.07, "rates": {"100 °C": {"prefactor_THz": 510.0, "log10_of_the_rate_per_second": {"r²SCAN": -4.6, "HSE06": -5.6, "DD-PBE0": -5.7, "HISS": -9.8, "HSE06, relaxed": -5.5}, "range_in_decades": 5.3, "H's_rate_over_D's": 3.8}, "250 °C": {"prefactor_THz": 160.0, "log10_of_the_rate_per_second": {"r²SCAN": 0.4, "HSE06": -0.3, "DD-PBE0": -0.4, "HISS": -3.3, "HSE06, relaxed": -0.2}, "range_in_decades": 3.8, "H's_rate_over_D's": 2.1}, "400 °C": {"prefactor_THz": 100.0, "log10_of_the_rate_per_second": {"r²SCAN": 3.3, "HSE06": 2.8, "DD-PBE0": 2.7, "HISS": 0.4, "HSE06, relaxed": 2.8}, "range_in_decades": 2.9, "H's_rate_over_D's": 1.7}}}, {"hop": "from H on metal to a hydroxyl", "saddles_on_the_way": 2, "H_moves_Å": [2.01], "film's_change": {"furthest_move": "O by 1.03 Å", "move_over_0.5_Å": "3 O", "bonds_broken": "3 In–O", "bonds_made": "2 In–O"}, "saddle": {"its_unstable_mode_moves_most": "H", "hydrogen": [{"nearest_O_Å": 1.464, "its_metals": "In at 2.08 Å (5 O), In at 2.29 Å (5 O)", "Bader_charge_e": -0.1}], "atoms_within_3.5_Å_of_the_moving_H_xyz": "H 0.00 0.00 0.00; O -0.10 -1.23 0.79; In 0.47 0.76 -1.88; In -2.14 -0.33 0.75; O 1.28 -1.53 -1.64; In 1.69 2.03 0.82; O 2.42 0.15 1.44; O -2.29 -1.42 -1.04; O 2.41 1.30 -1.13; In 1.14 -1.21 2.49; In 2.95 -0.67 -0.42; In 1.02 -3.07 -0.09; O -0.87 -0.24 -3.17; O -2.78 1.73 0.83; O -2.08 0.11 2.75; In -0.91 -2.34 -2.42; O 0.43 2.48 2.43", "imaginary_wavenumber_cm⁻¹": 1338}, "end": {"hydrogen_is": "a hydroxyl", "hydrogen": [{"nearest_O_Å": 0.976, "next_O_Å": 2.2, "between_those_O_Å": 2.82, "nearest_O's_metals": "In at 2.15 Å (6 O), In at 2.36 Å (5 O), In at 2.39 Å (6 O)", "Bader_charge_e": 0.54}], "trapped_electrons": {"of_the_highest_filled_level": "In with 5 O has 19% (and gains 0.67 e), In with 5 O has 5% (and gains 0.15 e)", "closest_of_those_metals": "In–In at 3.88 Å, against 3.79 in the perfect film"}}, "end_over_the_start_eV": {"r²SCAN": 0.5, "HSE06": 0.45, "DD-PBE0": 0.48, "HISS": 0.72}, "barrier_eV": {"r²SCAN": 1.45, "HSE06": 1.53, "DD-PBE0": 1.54, "HISS": 1.81, "HSE06, relaxed": 1.53}, "barrier's_range_across_methods": {"eV": 0.36, "percent_of_their_mean": 23}, "zero-point_change_eV": -0.06, "rates": {"100 °C": {"prefactor_THz": 85.0, "log10_of_the_rate_per_second": {"r²SCAN": -5.6, "HSE06": -6.7, "DD-PBE0": -6.9, "HISS": -10.6, "HSE06, relaxed": -6.8}, "range_in_decades": 4.9, "H's_rate_over_D's": 3.9}, "250 °C": {"prefactor_THz": 26.0, "log10_of_the_rate_per_second": {"r²SCAN": -0.5, "HSE06": -1.3, "DD-PBE0": -1.4, "HISS": -4.1, "HSE06, relaxed": -1.4}, "range_in_decades": 3.5, "H's_rate_over_D's": 2.1}, "400 °C": {"prefactor_THz": 17.0, "log10_of_the_rate_per_second": {"r²SCAN": 2.4, "HSE06": 1.8, "DD-PBE0": 1.7, "HISS": -0.3, "HSE06, relaxed": 1.8}, "range_in_decades": 2.7, "H's_rate_over_D's": 1.8}}, "notes": ["At the end, in r²SCAN, the highest filled level lies over the conduction edge or within 0.3 eV of it, so in a larger cell the band may take its electrons.", "At the end, relaxing in HSE06 led to another structure, with a move of 0.6 Å, so that has no value."]}]}], "note_on_the_runs": "A run of rough relaxations has up to four, with the time of all and the steps of the longest.", "run_times": ["rough r²SCAN relaxations of a search, in our DFT code, 9 runs (150 atoms): 511 to 807 s each on 4 vCPUs (AMD EPYC, AMD EPYC 9755).", "rough r²SCAN bands, with their saddles and descents, in our DFT code, 26 runs (150 atoms): 338 to 5,118 s each on 4 vCPUs (AMD EPYC, Intel Xeon).", "r²SCAN saddle search and single point, in our DFT code, 4 runs (150 atoms): 326 to 447 s each on 8 vCPUs (Intel Xeon).", "single points in HSE06, DD-PBE0, HISS, with the search for lower states, in our DFT code, 6 runs (150 atoms): 38 to 96 s each on one H100.", "HSE06 saddle search and single point, in our DFT code, 3 runs (150 atoms): 30 to 47 s each on one H100.", "r²SCAN relaxation and single point, in our DFT code, 3 runs (150 atoms): 219 to 363 s each on 8 vCPUs (AMD EPYC, Intel Xeon).", "HSE06 relaxation and single point, in our DFT code, 3 runs (150 atoms): 27 to 31 s each on one H100.", "the whole cell's rough r²SCAN force constants, by finite differences, in our DFT code, 4 runs (150 atoms): 156 to 246 s each on one H100."]}